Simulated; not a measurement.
{"formula": "Zr12AuAl3", "space_group": "P4/mmm", "property": "plasma frequency and Fermi velocity", "method": {"name": "r²SCAN", "program": "The DFT code and BoltzTraP2 26.3.1", "known_error": "In our tests on 28 metals, its plasma frequencies missed the measured ones by 13% in the median and were mostly too high, most of all in the magnets Fe and FeSn, at 1.7 and 2.6 times the measured."}, "notes": ["BoltzTraP2 interpolated the bands from 1088 irreducible k-points. The sums over the Fermi surface are at 300 K, without spin–orbit coupling. The plasma frequency is Drude's, unscreened. All electrons are taken to have one mean free path λ, which isn't calculated. Correlations that make electrons heavier are left out."], "values": {"plasma_frequency_eV": 3.1, "rms_fermi_velocity_1e5_m_per_s": 3.04, "resistivity_times_mean_free_path_1e-16_ohm_m2": 16.5, "lowest_plasma_frequency_eV": 2.89, "highest_plasma_frequency_eV": 3.2, "resistivity_times_mean_free_path_along_best_axis_1e-16_ohm_m2": 15.4, "resistivity_times_mean_free_path_along_worst_axis_1e-16_ohm_m2": 19.3}, "structure": {"cell": {"a": 4.365, "c": 17.575}, "sites": [["Zr", "1a", 0, 0, 0], ["Zr", "1b", 0, 0, 0.5], ["Zr", "2g", 0, 0, 0.2498], ["Zr", "4i", 0, 0.5, 0.1267], ["Zr", "4i", 0, 0.5, 0.3757], ["Au", "1c", 0.5, 0.5, 0], ["Al", "1d", 0.5, 0.5, 0.5], ["Al", "2h", 0.5, 0.5, 0.2491]], "relaxed_in": "r²SCAN", "starting_structure": "a guess, made by putting other elements into a known structure and scaling its cell"}, "ground_state": {"method": "r²SCAN", "program": "dft", "energy_above_hull_meV_per_atom": 22, "magnetic_order": "none"}, "notes_on_the_results": {"notes": ["The plasma frequency is 3.20 eV in the ab plane and 2.89 along c, with a root mean square of 3.10. On their own k-mesh, these sums have 0.83 states per eV and atom at the Fermi level.", "The resistivity times λ is 15.4 × 10⁻¹⁶ Ω m² in the ab plane and 19.3 along c, with a harmonic mean of 16.5."]}, "run_times": {"this_property": ["r²SCAN single point with band energies, 9 runs (16 atoms, 243 k-points): from 11 s (bands at 40 k-points) to 56 s (bands at 1,088 k-points) on 16 vCPUs (AMD EPYC), summing to 4.3 min.", "BoltzTraP2, band interpolation and Boltzmann transport, 5 runs (16 atoms, 12 bands): from 3 s (40 irreducible k-points) to 10 s (1,088 irreducible k-points) on 4 vCPUs (Intel Xeon), summing to 23 s.", "Together these used 70 vCPU-minutes."]}}